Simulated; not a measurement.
{"material": "Cmcm BaPdS₂(110) on P6₃mc InN(11-20)", "family": "junctions of semiconductors and insulators", "design": {"substrate": "InN", "film": "BaPdS2", "fit": 1}, "method": "One abrupt interface between two stoichiometric slabs in vacuum, at 0 K, with the film strained to the substrate. Indices are on the axes of each space group's standard setting. Each crystal was relaxed beforehand in r²SCAN+rVV10 in VASP. The learned potential PET-MAD ranked its faces and endings, and with D3 chose the arrangement, and but for magnetic metals and some other magnets set the film's thinning and inner displacements and each slab's far face, which DFT holds as they are. r²SCAN+rVV10 in our DFT code (PAW, 480 eV, dipole correction) relaxed up to 6 Å on each side of the interface, and the same atoms of each slab alone, for up to three pairs of endings. The values are those of the pair with the highest work of separation less the cost of its two cuts, which is the potential's less what the bare slabs gain in DFT. Band edges are those of the unstrained bulk crystals in HSE06, plus any spin–orbit shift from r²SCAN in VASP, lined up by the atoms' potentials in each slab's middle, and followed to the interface along any field there.", "check_against_measurements": {"summary": "The valence offsets were compared with published measurements on 103 pairs, whatever face was measured, and the conduction offsets on 40, many of them derived from measured gaps. They were 0.91 and 0.93 eV off (root mean square). Half of the valence offsets were within 0.38 eV, but 19 missed by over 1 eV, and the worst by 3.9 eV. Sorted afterwards, those with a face that is said to be made neutral by a partly filled plane, or with a warning of a field, did no better than predicting no change, and those with a gap of over 6 eV were about 1.2 eV off. The work and the dipole are unchecked. About a fifth of the library was added after this comparison: most of its magnets, ordered alloys and semimetals, every crystal of over 24 atoms, and those with Pr, Nd or a noble gas.", "properties": {"valence offset": {"bar": "missed, with a mean error in a change of 0.92 eV, against a bar of 0.35 and 1.76 for predicting no change", "least_change_taken_as_resolved": "0.95 eV"}, "conduction offset": {"bar": "missed, with a mean error in a change of 0.70 eV, against a bar of 0.35 and 1.42 for predicting no change", "least_change_taken_as_resolved": "0.95 eV"}}}, "warnings": ["Nothing tests how far the two crystals would react in time, or whether this interface could be grown. Other faces, endings or oxygen contents can give very different values."], "caution": "Some of these results are doubtful; see the notes after them.", "substrate": {"formula": "InN", "space_group": "P6_3mc", "lattice_lengths_A": [3.54, 3.54, 5.723], "face": "(11-20)", "cells_in_the_ending": 1, "outer_planes_before_relaxing": "In₂N₂, In₂N₂ at 1.8 Å", "on_the_relaxed_bare_face": "each element's outermost atom lies at a depth of 0.0 Å for N and 0.2 Å for In", "hse06_gap_eV": 0.68, "r2scan_rvv10_gap_without_spin_orbit_coupling_eV": 0.04, "spin_orbit_coupling_included": true, "bare_ionisation_energy_eV": 5.96, "bare_electron_affinity_eV": 5.27}, "film": {"formula": "BaPdS2", "space_group": "Cmcm", "lattice_lengths_A": [6.777, 10.667, 5.605], "face": "(110)", "cells_in_the_ending": 1, "outer_planes_before_relaxing": "BaS, S at 1.2 Å, Pd₂ at 2.0 Å, S at 2.8 Å", "on_the_relaxed_bare_face": "each element's outermost atom lies at a depth of 0.0 Å for S, 0.2 Å for Ba and 1.9 Å for Pd", "note": "The lattice lengths are the unstrained crystal's, and the bare levels the strained film's.", "hse06_gap_eV": 1.2, "r2scan_rvv10_gap_without_spin_orbit_coupling_eV": 0.33, "spin_orbit_coupling_included": true, "bare_ionisation_energy_eV": 4.15, "bare_electron_affinity_eV": 2.95}, "fit": "1 cell of BaPdS₂(110) on 1 of InN(11-20), with [001] along [0001], in 35.1 Å² and 84 atoms; the film is strained by +2.1% and −2.9% in the plane and +0.5% along its normal", "values": {"valence_offset_eV": 0.24, "conduction_offset_eV": 0.76, "work_of_separation_J_per_m2": 0.88, "shortest_distance_across_A": 2.63, "interface_dipole_eV": -1.57, "alignment": "staggered (type II), with the lower conduction edge in InN and the higher valence edge in BaPdS₂"}, "standard_errors": {"valence_offset_eV": 0.2, "conduction_offset_eV": 0.2, "interface_dipole_eV": 0.2}, "definitions": {"valence_offset_eV": "The film's valence edge less the substrate's.", "conduction_offset_eV": "The film's conduction edge less the substrate's.", "work_of_separation_J_per_m2": "The energy to part the interface into two relaxed slabs, with the film still strained.", "shortest_distance_across_A": "The shortest distance between an atom of the substrate and one of the film.", "interface_dipole_eV": "How far joining raises the film's levels against the substrate's, from where a common vacuum level puts them.", "standard_errors": "Rough allowances for tied endings, a field in a slab, charge in r²SCAN's bands or a semimetal's gap on the k-mesh. They aren't statistical, and leave out the method's own error."}, "search": ["the learned potential PET-MAD, with D3's dispersion, relaxed 32 placings, and has a work of separation of 0.84 J/m² for this one", "InN ends, before relaxing and in one cell of its face, in In₂N₂, In₂N₂ at 1.8 Å", "BaPdS₂ ends, before relaxing and in one cell of its face, in BaS, S at 1.2 Å, Pd₂ at 2.0 Å, S at 2.8 Å"], "other_endings": [], "bonding": "shortest distance across 2.63 Å (S–In, the film's atom first); contacts within 1.17 times their covalent radii and 0.7 Å of both atoms' shortest: S–In 2.8 per nm² at 2.63 Å, Ba–N 2.8 per nm² at 2.64 Å", "structure": {"cell_A": [[5.723, 0.0, 0.0], [0.0, 6.132, 0.0], [0.0, 0.0, 60.48]], "symbols": "In In N N In In N N In In N N In In N N In In N N In In N N In In N N In In N N In In N N In In N N In In N N In In N N In In N N Ba S S Pd Pd S S Ba Ba S S Pd Pd S S Ba Ba S S Pd Pd S S Ba Ba S S Pd Pd S S Ba", "substrate_atoms": 52, "positions_from_the_learned_potential_A": [[5.6, 3.88, 8.14], [2.74, 2.25, 8.14], [3.57, 4.13, 7.89], [0.71, 2.0, 7.89], [0.01, 0.99, 9.64], [2.87, 5.14, 9.64], [3.57, 1.03, 9.68], [0.71, 5.1, 9.68], [0.0, 4.08, 11.48], [2.87, 2.05, 11.48], [3.56, 4.1, 11.44], [0.7, 2.03, 11.44], [0.01, 1.02, 13.22], [2.87, 5.11, 13.22], [3.57, 1.02, 13.22], [0.7, 5.11, 13.22], [0.01, 4.09, 14.99], [2.87, 2.04, 14.99], [3.57, 4.09, 14.99], [0.7, 2.04, 14.99], [0.01, 1.02, 16.76], [2.87, 5.11, 16.76], [3.57, 1.02, 16.76], [0.7, 5.11, 16.76], [0.01, 4.09, 18.53], [2.87, 2.04, 18.53], [3.57, 4.09, 18.53], [0.7, 2.04, 18.53], [0.01, 1.02, 20.3], [2.87, 5.11, 20.3], [3.57, 1.02, 20.3], [0.7, 5.11, 20.3], [0.01, 4.09, 22.07], [2.87, 2.04, 22.07], [3.57, 4.09, 22.07], [0.7, 2.04, 22.07], [0.01, 1.02, 23.84], [2.87, 5.11, 23.84], [3.57, 1.02, 23.84], [0.7, 5.11, 23.84], [0.01, 4.07, 25.58], [2.87, 2.05, 25.6], [3.56, 4.1, 25.62], [0.7, 2.03, 25.6], [0.02, 0.99, 27.39], [2.88, 5.14, 27.4], [3.58, 1.04, 27.39], [0.71, 5.09, 27.38], [5.63, 3.87, 28.94], [2.79, 2.17, 29.05], [3.57, 4.17, 29.16], [0.73, 1.99, 29.1], [0.36, 0.9, 52.4], [0.36, 3.92, 52.59], [3.22, 2.06, 51.6], [4.64, 3.78, 50.73], [1.8, 3.78, 50.73], [0.36, 5.45, 49.83], [3.22, 3.72, 48.81], [3.22, 0.67, 48.67], [0.36, 4.15, 46.96], [0.36, 1.09, 46.83], [3.22, 5.49, 45.76], [4.65, 1.08, 44.95], [1.79, 1.08, 44.94], [0.36, 2.81, 44.13], [3.22, 1.08, 43.06], [3.22, 4.15, 42.93], [0.36, 1.54, 41.21], [0.36, 4.62, 41.08], [3.22, 2.89, 40.01], [4.65, 4.61, 39.19], [1.79, 4.61, 39.19], [0.36, 0.21, 38.38], [3.22, 4.6, 37.31], [3.22, 1.55, 37.18], [0.35, 5.04, 35.43], [0.36, 1.99, 35.29], [3.22, 0.25, 34.36], [4.67, 1.86, 33.38], [1.77, 1.86, 33.38], [0.35, 3.58, 32.48], [3.23, 1.56, 31.56], [3.19, 4.65, 31.75]], "relaxed_positions_A": [[5.6, 3.88, 8.14], [2.74, 2.25, 8.14], [3.57, 4.13, 7.89], [0.71, 2.0, 7.89], [0.01, 0.99, 9.64], [2.87, 5.14, 9.64], [3.57, 1.03, 9.68], [0.71, 5.1, 9.68], [0.0, 4.08, 11.48], [2.87, 2.05, 11.48], [3.56, 4.1, 11.44], [0.7, 2.03, 11.44], [0.01, 1.02, 13.22], [2.87, 5.11, 13.22], [3.57, 1.02, 13.22], [0.7, 5.11, 13.22], [0.01, 4.09, 14.99], [2.87, 2.04, 14.99], [3.57, 4.09, 14.99], [0.7, 2.04, 14.99], [0.01, 1.02, 16.76], [2.87, 5.11, 16.76], [3.57, 1.02, 16.76], [0.7, 5.11, 16.76], [0.01, 4.09, 18.53], [2.87, 2.04, 18.53], [3.57, 4.09, 18.53], [0.7, 2.04, 18.53], [0.01, 1.02, 20.3], [2.87, 5.11, 20.3], [3.57, 1.02, 20.3], [0.7, 5.11, 20.3], [0.01, 4.09, 22.07], [2.87, 2.04, 22.07], [3.57, 4.09, 22.07], [0.7, 2.04, 22.07], [0.01, 1.02, 23.84], [2.87, 5.11, 23.84], [3.57, 1.02, 23.84], [0.7, 5.11, 23.84], [0.01, 4.07, 25.59], [2.87, 2.05, 25.6], [3.57, 4.1, 25.61], [0.71, 2.03, 25.6], [0.03, 0.98, 27.39], [2.88, 5.14, 27.39], [3.58, 1.04, 27.39], [0.72, 5.08, 27.39], [5.64, 3.86, 28.97], [2.8, 2.16, 29.04], [3.58, 4.16, 29.15], [0.73, 1.97, 29.13], [0.35, 0.87, 52.42], [0.35, 3.9, 52.61], [3.21, 2.04, 51.61], [4.63, 3.76, 50.74], [1.78, 3.76, 50.74], [0.35, 5.43, 49.85], [3.21, 3.7, 48.82], [3.21, 0.65, 48.69], [0.35, 4.12, 46.98], [0.35, 1.07, 46.85], [3.21, 5.47, 45.77], [4.64, 1.06, 44.96], [1.78, 1.06, 44.96], [0.35, 2.79, 44.15], [3.21, 1.06, 43.07], [3.21, 4.13, 42.94], [0.35, 1.52, 41.23], [0.35, 4.6, 41.1], [3.21, 2.86, 40.02], [4.64, 4.59, 39.21], [1.78, 4.59, 39.21], [0.35, 0.19, 38.4], [3.21, 4.58, 37.32], [3.21, 1.53, 37.19], [0.34, 5.04, 35.42], [0.35, 1.99, 35.3], [3.21, 0.27, 34.35], [4.66, 1.88, 33.4], [1.76, 1.88, 33.39], [0.32, 3.59, 32.49], [3.22, 1.62, 31.58], [3.15, 4.7, 31.7]], "largest_force_eV_per_A": 0.072}, "notes_on_the_results": {"warnings": ["r²SCAN all but closes InN's gap, so its edges are less sure.", "In r²SCAN's narrower gaps the two crystals' bands overlap, so charge that passes between them may make the offsets too small."]}, "run_times": ["structure search with the learned potential PET-MAD and D3 (84 atoms): 160 s on 16 vCPUs (Intel Xeon).", "r²SCAN+rVV10 potentials and edges of a bulk crystal in our DFT code, 2 runs (4 to 8 atoms): 4 to 9 s each on 16 vCPUs (AMD EPYC, Intel Xeon).", "HSE06 band edges of a bulk crystal in our DFT code, 2 runs (4 to 8 atoms): 6 to 12 s each on 16 vCPUs (AMD EPYC).", "r²SCAN+rVV10 relaxation of a slab in our DFT code, 3 runs (32 to 84 atoms): 90 to 193 s each on 16 vCPUs (AMD EPYC, Intel Xeon).", "r²SCAN+rVV10 single point of a slab in our DFT code, 3 runs (32 to 84 atoms): 31 to 140 s each on 16 vCPUs (Intel Xeon)."]}